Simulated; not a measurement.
{"property": "wetting of a surface by a metal: the energies of its first pseudomorphic layers", "metal": "Au", "substrate": "Pt(110)", "series": ["Whole layers on Pt(110), by the metal", "Whole layers of Au, by the substrate"], "slab": "The slab was cut from the bulk crystal, and its lowest 3 atoms are held. Its cell has 11 atoms.", "method": "Plane-wave PAW DFT, with a dipole correction, a 17×12 k-mesh shifted off Γ and 0.15 eV of Gaussian smearing, from which the energies are extrapolated to none. r²SCAN+rVV10 (cutoff 570 eV) chose the structures. PBEsol (420 eV), rev-vdW-DF2 (420 eV) and RPBE (420 eV) relaxed those again wherever they give a value, with no wider search. Each of these has its own lattice constant. In the DFT code each final energy had a search for lower electronic states with collinear spins, which doesn't try every magnetic order. There is no spin–orbit, zero-point or thermal term, and no vibrations were calculated. The free atom is in each method's lowest state, which needn't be the real atom's.", "search": "Each layer has one atom in the face's smallest cell. It was relaxed from each deep hollow of the best stack so far. The stacks of two and three were also built whole on the clean slab, with each layer in either of its two deepest places, and relaxed. Each method then relaxed the best again from a shifted start with no symmetry, while the other places may be saddles. The buried layer began as the first, with its atom and the substrate's top one swapped. The face's smallest cell allows nothing with a longer period, such as a slightly denser or looser layer, a dislocation, a ripple, or an alloy or antiferromagnetic order within a layer, any of which could lie lower. The clean face is unreconstructed too, which favours wetting where the real one reconstructs.", "definitions": "A layer's energy is the best stack's with it less the best without it, for each atom, over the unstrained bulk metal. If the first is negative, a whole layer is lower than large islands on this bare surface, so the metal wets it in equilibrium. If it's positive, this pseudomorphic layer alone doesn't wet.", "known_errors": "This method missed our own mark against measurements. In r²SCAN+rVV10 the first layer's sign gave the observed growth in 29 of 35 pairs, and wrongly said 'wets' in 1 and 'does not wet' in 5, while guessing that metals alone are wetted gets 29. Most of the latter misses are cobalt's. Real growth needn't be in equilibrium, and no nitride or carbide was among those pairs. On twelve of their own faces, metals' layers, which should be zero, were within 0.04 eV of it (about 1% of their cohesive energies). The smallest cell can hold a layer that isn't stable. ", "doubts": ["Some of these results are doubtful; see the notes after them."], "layers'_energies_over_the_bulk_metal_eV": {"layer 1": {"r²SCAN+rVV10": -0.49, "PBEsol": -0.5, "rev-vdW-DF2": -0.48, "RPBE": -0.46}, "layer 2": {"r²SCAN+rVV10": -0.06, "PBEsol": -0.04, "rev-vdW-DF2": -0.05, "RPBE": -0.03}, "layer 3": {"r²SCAN+rVV10": -0.05, "PBEsol": -0.05, "rev-vdW-DF2": -0.05, "RPBE": -0.04}}, "agreement_on_the_sign": {"layer 1": "all 4 methods agree", "layer 2": "too close to tell, as a value is within 0.04 eV of zero", "layer 3": "too close to tell, as a value is within 0.04 eV of zero"}, "first_layer's_change_of_the_surface_energy_J_per_m2": {"r²SCAN+rVV10": -0.71, "PBEsol": -0.73, "rev-vdW-DF2": -0.7, "RPBE": -0.65}, "first_layer's_binding_against_free_atoms_eV": {"r²SCAN+rVV10": 4.3, "PBEsol": 4.23, "rev-vdW-DF2": 3.85, "RPBE": 2.92}, "first_layer_buried_under_the_substrate's_top_layer_over_lying_on_it_eV": {"r²SCAN+rVV10": 0.66, "PBEsol": 0.67, "rev-vdW-DF2": 0.65, "RPBE": 0.64}, "free_atom's_unpaired_electrons": {"r²SCAN+rVV10": 1.0, "PBEsol": 1.0, "rev-vdW-DF2": 1.0, "RPBE": 1.0}, "bulk_metal_cohesive_energy_eV": {"r²SCAN+rVV10": 3.82, "PBEsol": 3.73, "rev-vdW-DF2": 3.37, "RPBE": 2.46}, "in_r²SCAN+rVV10": {"surface_cell_ang": [[2.776, 0.0], [0.0, 3.926]], "bulk_metal": "fcc, with a = 4.101 Å", "principal_strains_of_the_layers_percent": {"against its own fcc (110)": [-4.3, -4.3]}, "clean_slab": {"work_function_eV": 5.38}, "with 1 layer": {"neighbours_beneath_from_the_first_layer_up": ["4 Pt at 2.79 Å and 1 Pt at 2.85 Å, and straight above Pt at a depth of 2.85 Å"], "bader_charges_from_the_first_layer_up_e": [-0.01], "Hirshfeld_moments_from_the_first_layer_up_muB": [0.0], "top_layer's_d_band_centre_within_-10_to_8_eV_of_the_Fermi_level_eV": -3.34, "work_function_eV": 5.23, "atoms_ang": ["Pt 0.000 0.000 2.000", "Pt 1.388 1.963 3.388", "Pt 0.000 0.000 4.776", "Pt 1.391 1.963 6.176", "Pt 0.004 0.000 7.546", "Pt 1.393 1.963 8.947", "Pt 0.007 0.000 10.317", "Pt 1.397 1.963 11.710", "Pt 0.010 0.000 13.104", "Pt 1.399 1.963 14.492", "Pt 0.012 0.000 15.924", "Au 1.400 1.963 17.338"]}, "with 2 layers": {"neighbours_beneath_from_the_first_layer_up": ["4 Pt at 2.86 Å and 1 Pt at 2.92 Å, and straight above Pt at a depth of 2.92 Å", "4 Au at 2.80 Å and 1 Pt at 2.98 Å, and straight above Pt at a depth of 2.98 Å"], "bader_charges_from_the_first_layer_up_e": [0.04, -0.03], "Hirshfeld_moments_from_the_first_layer_up_muB": [0.0, 0.01], "top_layer's_d_band_centre_within_-10_to_8_eV_of_the_Fermi_level_eV": -3.43, "work_function_eV": 5.11, "atoms_ang": ["Pt 0.000 0.000 2.000", "Pt 1.388 1.963 3.388", "Pt 0.000 0.000 4.776", "Pt 1.389 1.963 6.174", "Pt 0.002 0.000 7.554", "Pt 1.391 1.963 8.943", "Pt 0.004 0.000 10.326", "Pt 1.392 1.963 11.714", "Pt 0.005 0.000 13.102", "Pt 1.394 1.962 14.505", "Pt 0.006 -0.001 15.880", "Au 1.395 1.962 17.420", "Au 2.783 3.925 18.860"]}, "with 3 layers": {"neighbours_beneath_from_the_first_layer_up": ["2 Pt at 2.82 Å, 2 Pt at 2.83 Å and 1 Pt at 2.88 Å, and straight above Pt at a depth of 2.88 Å", "4 Au at 2.88 Å and 1 Pt at 3.06 Å, and straight above Pt at a depth of 3.06 Å", "4 Au at 2.81 Å and 1 Au at 3.04 Å, and straight above Au at a depth of 3.04 Å"], "bader_charges_from_the_first_layer_up_e": [0.03, 0.03, -0.03], "Hirshfeld_moments_from_the_first_layer_up_muB": [0.0, 0.0, 0.0], "top_layer's_d_band_centre_within_-10_to_8_eV_of_the_Fermi_level_eV": -3.48, "work_function_eV": 5.1, "atoms_ang": ["Pt 0.000 0.000 2.000", "Pt 1.388 1.963 3.388", "Pt 0.000 0.000 4.776", "Pt 1.389 1.963 6.178", "Pt 0.001 0.000 7.549", "Pt 1.390 1.963 8.950", "Pt 0.003 0.000 10.325", "Pt 1.391 1.963 11.716", "Pt 0.004 0.000 13.112", "Pt 1.392 1.963 14.503", "Pt 0.005 0.000 15.898", "Au 1.394 1.963 17.382", "Au 2.782 3.926 18.963", "Au 4.169 5.889 20.426"]}, "with the buried layer": {"top_atoms_ang": ["Pt 0.005 0.000 13.103", "Pt 1.393 1.963 14.474", "Au 0.003 0.001 16.006", "Pt 1.391 1.964 17.250"]}}, "notes_on_the_results": {"doubts": ["The program questioned the state or energy of the stack of 3 in r²SCAN+rVV10 (unconfirmed_state) and the buried layer in r²SCAN+rVV10 (unconfirmed_nonmagnetic_state).", "The clean slab is magnetic in r²SCAN+rVV10, which may be an artefact, and the energies there include whatever of that magnetism the metal quenches."]}, "run_times": ["r²SCAN+rVV10 relaxation of a bulk metal in the DFT code, 2 runs (1 atoms): 10 to 11 s each on 8 vCPUs (AMD EPYC).", "r²SCAN+rVV10 relaxation of a clean slab (11 atoms): 303 s on 16 vCPUs (AMD EPYC).", "r²SCAN+rVV10 relaxation of whole layers, with the search for lower states, in the DFT code, 16 runs (12 to 14 atoms): 740 to 3,891 s each on 8 vCPUs (AMD EPYC, AMD EPYC 9755, Intel Xeon).", "r²SCAN+rVV10 relaxation of whole layers from a shifted start, with no symmetry, in the DFT code, 4 runs (12 to 14 atoms): 151 to 542 s each on 8 vCPUs (AMD EPYC).", "PBEsol relaxation of a bulk metal in the DFT code, 2 runs (1 atoms): 7 s each on 8 vCPUs (AMD EPYC).", "PBEsol relaxation of a clean slab (11 atoms): 15 s on 16 vCPUs (AMD EPYC).", "PBEsol relaxation of whole layers, with the search for lower states, in the DFT code, 4 runs (12 to 14 atoms): 140 to 234 s each on 8 vCPUs (AMD EPYC).", "PBEsol relaxation of whole layers from a shifted start, with no symmetry, in the DFT code, 4 runs (12 to 14 atoms): 56 to 117 s each on 8 vCPUs (AMD EPYC).", "rev-vdW-DF2 relaxation of a bulk metal in the DFT code, 2 runs (1 atoms): 7 to 9 s each on 8 vCPUs (AMD EPYC).", "rev-vdW-DF2 relaxation of a clean slab (11 atoms): 21 s on 16 vCPUs (AMD EPYC).", "rev-vdW-DF2 relaxation of whole layers, with the search for lower states, in the DFT code, 4 runs (12 to 14 atoms): 136 to 219 s each on 8 vCPUs (AMD EPYC).", "rev-vdW-DF2 relaxation of whole layers from a shifted start, with no symmetry, in the DFT code, 4 runs (12 to 14 atoms): 73 to 136 s each on 8 vCPUs (AMD EPYC).", "RPBE relaxation of a bulk metal in the DFT code, 2 runs (1 atoms): 7 to 8 s each on 8 vCPUs (AMD EPYC).", "RPBE relaxation of a clean slab (11 atoms): 15 s on 16 vCPUs (AMD EPYC).", "RPBE relaxation of whole layers, with the search for lower states, in the DFT code, 4 runs (12 to 14 atoms): 148 to 351 s each on 8 vCPUs (AMD EPYC).", "RPBE relaxation of whole layers from a shifted start, with no symmetry, in the DFT code, 4 runs (12 to 14 atoms): 75 to 134 s each on 8 vCPUs (AMD EPYC).", "r²SCAN+rVV10 single point of a clean slab, with the search for lower states, in the DFT code (11 atoms): 325 s on 16 vCPUs (AMD EPYC).", "r²SCAN+rVV10 states of a free atom in the DFT code (1 atoms): 41 s on 8 vCPUs (AMD EPYC).", "PBEsol single point of a clean slab, with the search for lower states, in the DFT code (11 atoms): 51 s on 16 vCPUs (AMD EPYC).", "PBEsol states of a free atom in the DFT code (1 atoms): 10 s on 8 vCPUs (AMD EPYC).", "rev-vdW-DF2 single point of a clean slab, with the search for lower states, in the DFT code (11 atoms): 60 s on 16 vCPUs (AMD EPYC).", "rev-vdW-DF2 states of a free atom in the DFT code (1 atoms): 17 s on 8 vCPUs (AMD EPYC).", "RPBE single point of a clean slab, with the search for lower states, in the DFT code (11 atoms): 60 s on 16 vCPUs (AMD EPYC).", "RPBE states of a free atom in the DFT code (1 atoms): 9 s on 8 vCPUs (AMD EPYC)."]}